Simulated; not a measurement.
{"material": "Pm-3m LaMg(100) on I4/mmm K₂HgO₂(001)", "family": "metals on semiconductors and insulators", "design": {"substrate": "K2HgO2", "film": "LaMg", "fit": 1}, "method": "One abrupt interface between two stoichiometric slabs in vacuum, at 0 K, with the film strained to the substrate. Indices are on the axes of each space group's standard setting. Each crystal was relaxed beforehand in r²SCAN+rVV10 in VASP. The learned potential PET-MAD ranked its faces and endings, and with D3 chose the arrangement, and but for magnetic metals and some other magnets set the film's thinning and inner displacements and each slab's far face, which DFT holds as they are. r²SCAN+rVV10 in our DFT code (PAW, 480 eV, dipole correction) relaxed up to 6 Å on each side of the interface, and the same atoms of each slab alone, for up to three pairs of endings. The values are those of the pair with the highest work of separation less the cost of its two cuts, which is the potential's less what the bare slabs gain in DFT. Band edges are those of the unstrained bulk crystals in HSE06, plus any spin–orbit shift from r²SCAN in VASP, lined up by the atoms' potentials in each slab's middle, and followed to the interface along any field there.", "check_against_measurements": {"summary": "The barriers were compared with published measurements on 249 pairs, whatever face was measured and with a pair's two barriers related by its measured gap, and were 0.45 eV off for electrons and 0.53 for holes (root mean square), with the largest misses on wide gaps. Their differences between two substrates under one metal beat predicting none, though for electrons only narrowly without the gaps of over 5 eV, but those between two metals on one substrate didn't: they were 0.44 eV off against 0.38, though 70% of those measured at 0.2 eV or more had the right sign. The works were compared with those of 62 pairs, mostly from liquid drops on ceramics or glass and then raised by 28% (the median by which the solid metals' calculated surface energies exceed their liquids' measured surface tensions), and were 0.76 J/m² too high on average, most of all on nitrides, SiC and diamond, and their differences were worse than predicting none (1.04 against 0.54 J/m²). The dipole is unchecked. Where two metals' barriers were calculated to differ by 0.65 eV or more, the measured difference was typically a third of that, so a ranking of metals is the calculation's, and may not hold in real contacts. The 25 electron barriers that were calculated at 0.6 eV or less, with 1.5 eV or more for holes, were 0.5 eV too low on average. About a fifth of the library was added after this comparison: most of its magnets, ordered alloys and semimetals, every crystal of over 24 atoms, and those with Pr, Nd or a noble gas. Eleven electron barriers with those metals, seven of them Cr's, were then 0.77 eV off, or 0.43 without Cr on BN, which was 2.2 eV too low. Three more were stopped unfinished.", "properties": {"electron barrier": {"bar": "missed, with an error in a change of substrate of 0.63 eV, against a bar of 0.40 and 1.31 for predicting no change", "least_change_taken_as_resolved": "0.65 eV"}, "hole barrier": {"bar": "missed, with an error in a change of substrate of 0.80 eV, against a bar of 0.40 and 1.71 for predicting no change", "least_change_taken_as_resolved": "0.8 eV"}}, "failed": {"a barrier's change between two metals on one substrate": "an error of 0.44 eV, against a bar of 0.40 and 0.38 for predicting no change", "work of separation": "an error in a change of 1.04 J/m², against a bar of 0.45 and 0.54 for predicting no change"}}, "known_limit": "Against measurements of liquid metals on crystals with a gap, this method's works of separation did worse than predicting no change. They are those of ideal, clean faces, and can be many times the measured ones, above all on diamond, SiC and nitrides. Our DFT code often warns that a k-mesh, which is shifted off Γ, lacks the crystal's symmetry. For 107 bulk crystals with that warning, the HSE06 gaps were within 0.1 eV of VASP's. Its effect on the slabs is untested.", "warnings": ["Nothing tests how far the two crystals would react in time, or whether this interface could be grown. Other faces, endings or oxygen contents can give very different values."], "caution": "Some of these results are doubtful; see the notes after them.", "substrate": {"formula": "K2HgO2", "space_group": "I4/mmm", "lattice_lengths_A": [3.856, 3.856, 13.988], "face": "(001)", "cells_in_the_ending": 1, "outer_planes_before_relaxing": "K, O at 0.4 Å, Hg at 2.4 Å", "on_the_relaxed_bare_face": "each element's outermost atom lies at a depth of 0.0 Å for K, 0.4 Å for O and 2.4 Å for Hg", "hse06_gap_eV": 3.29, "r2scan_rvv10_gap_without_spin_orbit_coupling_eV": 2.36, "spin_orbit_coupling_included": true, "bare_ionisation_energy_eV": 3.84, "bare_electron_affinity_eV": 0.55}, "film": {"formula": "LaMg", "space_group": "Pm-3m", "lattice_lengths_A": [3.963, 3.963, 3.963], "face": "(100)", "cells_in_the_ending": 1, "outer_planes_before_relaxing": "La, Mg at 2.0 Å", "on_the_relaxed_bare_face": "each element's outermost atom lies at a depth of 0.0 Å for La and 2.0 Å for Mg", "note": "The lattice lengths are the unstrained crystal's, and the bare levels the strained film's.", "bare_work_function_eV": 2.62}, "fit": "1 cell of LaMg(100) on 1 of K₂HgO₂(001), with [001] along [010], in 14.9 Å² and 21 atoms; the film is strained by −2.7% and −2.7% in the plane and +4.1% along its normal", "values": {"electron_barrier_eV": 2.6, "hole_barrier_eV": 0.69, "work_of_separation_J_per_m2": 3.18, "shortest_distance_across_A": 2.21, "interface_dipole_eV": -0.54}, "standard_errors": {}, "definitions": {"electron_barrier_eV": "The substrate's conduction edge less the Fermi level.", "hole_barrier_eV": "The Fermi level less the substrate's valence edge.", "work_of_separation_J_per_m2": "The energy to part the interface into two relaxed slabs, with the film still strained.", "shortest_distance_across_A": "The shortest distance between an atom of the substrate and one of the film.", "interface_dipole_eV": "How far joining raises the film's levels against the substrate's, from where a common vacuum level puts them."}, "search": ["the learned potential PET-MAD, with D3's dispersion, relaxed 32 placings of 2 pairs of endings, and has a work of separation of 1.93 J/m² for this one", "K₂HgO₂ ends, before relaxing and in one cell of its face, in K, O at 0.4 Å, Hg at 2.4 Å", "LaMg ends, before relaxing and in one cell of its face, in La, Mg at 2.0 Å"], "other_endings": ["in the same DFT with LaMg ending in Mg, La at 2.0 Å, which ranks 2.16 J/m² behind: electron barrier 0.28 eV, hole barrier 3.00 eV, dipole +2.58 eV and work of separation 1.02 J/m², with a bare work function of 3.41 eV for LaMg and Mg–O nearest across (its joined cell's furthest atom, of K, moved 0.33 Å; less sure, for charge in r²SCAN's own bands)"], "bonding": "shortest distance across 2.21 Å (La–O, the film's atom first); contacts within 1.17 times their covalent radii and 0.7 Å of both atoms' shortest: La–O 13.5 per nm² at 2.21–2.22 Å", "structure": {"cell_A": [[3.856, 0.0, 0.0], [0.0, 3.856, 0.0], [0.0, 0.0, 46.08]], "symbols": "K O Hg O K K O Hg O K K O Hg O K Mg La Mg La Mg La", "substrate_atoms": 15, "positions_from_the_learned_potential_A": [[1.93, 1.93, 6.75], [0.01, 0.0, 7.17], [0.0, 0.0, 9.14], [3.85, 3.86, 11.11], [1.93, 1.93, 11.5], [0.0, 0.0, 13.74], [1.93, 1.93, 14.13], [1.93, 1.93, 16.12], [1.93, 1.93, 18.1], [0.0, 0.0, 18.49], [1.93, 1.93, 20.73], [3.86, 3.85, 21.11], [3.85, 3.85, 23.19], [3.76, 3.82, 26.97], [1.9, 1.9, 25.86], [1.93, 1.9, 39.33], [0.0, 3.83, 37.26], [1.93, 1.9, 35.19], [0.01, 3.83, 33.15], [1.94, 1.89, 31.07], [0.0, 3.83, 28.95]], "relaxed_positions_A": [[1.93, 1.93, 6.75], [0.01, 0.0, 7.17], [0.0, 0.0, 9.14], [3.85, 3.86, 11.11], [1.93, 1.93, 11.5], [0.0, 0.0, 13.74], [1.93, 1.93, 14.13], [1.93, 1.93, 16.12], [1.93, 1.93, 18.1], [0.0, 0.0, 18.49], [1.93, 1.93, 20.73], [3.86, 3.86, 21.14], [3.71, 3.84, 23.2], [5.51, 3.84, 27.47], [1.72, 1.91, 25.45], [1.67, 1.9, 39.26], [-0.26, 3.83, 37.18], [1.67, 1.9, 35.11], [-0.26, 3.83, 33.07], [1.66, 1.91, 31.03], [-0.27, 3.83, 28.56]], "largest_force_eV_per_A": 0.029}, "notes_on_the_results": {"warnings": ["The joined cell has rearranged, moving an atom of O in K₂HgO₂ by 2.9 Å, and another search could end elsewhere.", "The crystals have begun to react or mix, and the values include that. These atoms have lost at least half of their shortest bonds to their own crystal, and are bonded to the other: 1 O of K₂HgO₂ (from Hg to La) and 1 K of K₂HgO₂ (from O to La)."]}, "run_times": ["structure search with the learned potential PET-MAD and D3 (21 atoms): 108 s on 16 vCPUs (AMD EPYC).", "r²SCAN+rVV10 potentials and edges of a bulk crystal in our DFT code (5 atoms): 7 s on 16 vCPUs (AMD EPYC).", "HSE06 band edges of a bulk crystal in our DFT code (5 atoms): 10 s on 16 vCPUs (AMD EPYC).", "r²SCAN+rVV10 relaxation of a slab in our DFT code, 2 runs (15 to 21 atoms): 24 to 99 s each on 16 vCPUs (AMD EPYC).", "r²SCAN+rVV10 single point of a slab in our DFT code, 2 runs (15 to 21 atoms): 11 to 66 s each on 16 vCPUs (AMD EPYC).", "r²SCAN+rVV10 relaxation of a slab in our DFT code, 3 runs (6 to 21 atoms): 42 to 192 s each on 16 vCPUs (AMD EPYC, Intel Xeon).", "r²SCAN+rVV10 single point of a slab in our DFT code, 3 runs (6 to 21 atoms): 30 to 87 s each on 16 vCPUs (AMD EPYC, Intel Xeon)."]}